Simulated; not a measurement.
{"formula": "Ba20RhRu11O48", "space_group": "Pm", "property": "orbital make-up of the electronic states", "method": {"name": "r²SCAN, with Löwdin's projections of the states", "program": "our DFT code", "known_error": "In our tests on 61 crystals, our DFT code and VASP agreed within 0.05 eV on a centre and 1 point on a share nine times in ten, but another choice of orbitals often changes a share by 10 to 60% of itself, and typically moves a centre by 0.1 eV, or by 0.3 for an early metal's d and 0.7 for a metal's p."}, "notes": ["Our DFT code projects the states on free atoms' orbitals, made orthogonal by Löwdin's method, and our own script averages over energy, so counts and shares are approximate.", "A shell's centre is the mean energy of the middle 80% of its filled states, over all its element's atoms, and its marks are the means around their 10% and 90% points. Its count includes its share of the bonds, so a formally empty shell has one too.", "What a shell has below the lowest energy that is counted, as in the 2s bands of N, O and F, is left out, so its count can be short.", "Energies are from the Fermi level, and states are counted down to −12 eV, or −17 for Ba 5p. A shell may have gaps between its marks, so its centre is a mean and needn't be a level. Weight in a distant band can pull a mark far out, and the centre too.", "Densities of states are of both spins, and are converged to about 5%, except beside narrow peaks and in dips. Those at the Fermi level are averaged over about 0.1 eV, so beside a steep edge they take in its tail.", "The rest of the states lies in shells that aren't named, such as most elements' outer s, or in no orbital, as between the atoms. Most metals' empty p shells aren't projected on, so their neighbours' counts and shares take in part of that weight.", "The empty d shell of Ba is projected on for the shares, and not for the counts.", "The d shell of Ba is wide enough to take in part of the neighbours' states, so its weight at the Fermi level can be too high.", "These states are calculated without spin–orbit coupling, which would split Ba 5p.", "The remaining notes are on the crystal's structure and ground state.", "Without a U, r²SCAN can turn an insulating oxide or halide with moments into a metal.", "r²SCAN can give a metal moments that are too large, or that the real one lacks, and can choose the wrong order."], "caution": "The crystal's structure or ground state is in some doubt; see the notes after the results.", "values": {"filled_shells": {"Ba 5p": {"electrons_per_atom": 5.9, "centre_eV": -12.25, "lower_mark_eV": -12.6, "upper_mark_eV": -11.1}, "Rh 4d": {"electrons_per_atom": 7.2, "centre_eV": -2.86, "lower_mark_eV": -5.9, "upper_mark_eV": -0.3}, "Ru 4d": {"electrons_per_atom": 5.6, "centre_eV": -4.79, "lower_mark_eV": -6.7, "upper_mark_eV": -1.0}, "O 2p": {"electrons_per_atom": 5.0, "centre_eV": -3.58, "lower_mark_eV": -6.0, "upper_mark_eV": -1.7}}, "states_at_the_fermi_level_per_eV_per_atom": 0.13, "mean_states_per_eV_per_atom_in_ranges_from_the_fermi_level": {"−1.5 to 0 eV": 0.33, "−0.3 to 0 eV": 0.12, "0 to 0.3 eV": 0.079, "0 to 1.5 eV": 0.26}, "shares_at_the_fermi_level_percent": {"Ru 4d": 59, "O 2p": 35, "Ba 5d": 4, "the rest": 2}, "states_at_the_fermi_level_per_eV_per_atom_of_its_element": {"Ba 5d": 0.018, "Rh 4d": 0.041, "Ru 4d": 0.54, "O 2p": 0.074}}, "structure": {"cell": {"a": 10.908, "b": 5.891, "c": 19.787, "beta": 90.06}, "sites": [["Ba", "1a", 0, 0, 0], ["Ba", "1a", 0.0212, 0, 0.3755], ["Ba", "1a", 0.1596, 0, 0.5677], ["Ba", "1a", 0.1835, 0, 0.176], ["Ba", "1a", 0.3158, 0, 0.774], ["Ba", "1a", 0.5077, 0, 0.9922], ["Ba", "1a", 0.5182, 0, 0.6139], ["Ba", "1a", 0.6488, 0, 0.4177], ["Ba", "1a", 0.6768, 0, 0.8184], ["Ba", "1a", 0.8102, 0, 0.2137], ["Ba", "1b", 0.0911, 0.5, 0.7141], ["Ba", "1b", 0.2375, 0.5, 0.322], ["Ba", "1b", 0.2497, 0.5, 0.9194], ["Ba", "1b", 0.3884, 0.5, 0.1143], ["Ba", "1b", 0.4007, 0.5, 0.4888], ["Ba", "1b", 0.5829, 0.5, 0.274], ["Ba", "1b", 0.7287, 0.5, 0.6706], ["Ba", "1b", 0.7442, 0.5, 0.0692], ["Ba", "1b", 0.9038, 0.5, 0.4993], ["Ba", "1b", 0.8876, 0.5, 0.8742], ["Rh", "1a", 0.419, 0, 0.2991], ["Ru", "1a", 0.3219, 0, 0.4199], ["Ru", "1a", 0.5059, 0, 0.1744], ["Ru", "1a", 0.8238, 0, 0.5705], ["Ru", "1a", 0.9187, 0, 0.6869], ["Ru", "1a", 1.0091, 0, 0.8139], ["Ru", "1b", 0.0806, 0.5, 0.0696], ["Ru", "1b", 0.3971, 0.5, 0.6758], ["Ru", "1b", 0.4883, 0.5, 0.8021], ["Ru", "1b", 0.583, 0.5, 0.9176], ["Ru", "1b", 0.8958, 0.5, 0.3142], ["Ru", "1b", 0.9862, 0.5, 0.1881], ["O", "1a", 0.0934, 0, 0.7211], ["O", "1a", 0.2408, 0, 0.3263], ["O", "1a", 0.3912, 0, 0.1029], ["O", "1a", 0.4206, 0, 0.4993], ["O", "1a", 0.5955, 0, 0.2664], ["O", "1a", 0.7397, 0, 0.6636], ["O", "1a", 0.8946, 0, 0.8845], ["O", "1a", 0.9229, 0, 0.4925], ["O", "1b", 0.1615, 0.5, 0.1638], ["O", "1b", 0.3127, 0.5, 0.7694], ["O", "1b", 0.4858, 0.5, -0.0036], ["O", "1b", 0.5104, 0.5, 0.605], ["O", "1b", 0.6676, 0.5, 0.8247], ["O", "1b", 0.8133, 0.5, 0.2192], ["O", "1b", 0.9799, 0.5, 0.9925], ["O", "1b", 1.0107, 0.5, 0.3837], ["O", "2c", 0.1066, 0.2337, 0.8483], ["O", "2c", 0.1827, 0.2715, 0.0376], ["O", "2c", 0.2161, 0.2316, 0.4516], ["O", "2c", 0.2984, 0.2659, 0.643], ["O", "2c", 0.3949, 0.2314, 0.2247], ["O", "2c", 0.4399, 0.2356, 0.3753], ["O", "2c", 0.4618, 0.266, 0.8739], ["O", "2c", 0.5119, 0.2756, 0.7288], ["O", "2c", 0.6059, 0.2317, 0.1381], ["O", "2c", 0.6873, 0.2708, 0.9494], ["O", "2c", 0.7207, 0.2296, 0.5385], ["O", "2c", 0.7991, 0.2669, 0.3476], ["O", "2c", 0.8951, 0.224, 0.7604], ["O", "2c", 0.9448, 0.2344, 0.6153], ["O", "2c", 0.9609, 0.2678, 0.1165], ["O", "2c", 1.0089, 0.2744, 0.2597]], "relaxed_in": "r²SCAN", "starting_structure": "a guess, made by putting other elements into another crystal's structure, and relaxing or resizing it with learned potentials"}, "ground_state": {"method": "r²SCAN", "program": "our DFT code", "energy_above_hull_meV_per_atom": 0, "magnetic_order": "ferrimagnetic", "kind_of_order_is_decided_in_this_method": false}, "notes_on_the_results": {"notes": ["Within 1.5 eV of the Fermi level the density of states, per eV and atom and averaged over about 0.1 eV, is highest (0.65) at −1.15 eV. It stays above half of that from −1.43 to −0.83 eV. Within 1.5 eV of the Fermi level it is lowest (0.001) at the upper end of that range.", "The remaining notes are on the crystal's structure and ground state.", "The magnetic order is undecided, since the lowest states are too close to rank with confidence.", "The ground state leaves out spin–orbit coupling, which is strong on Ru, and can change or remove the moments, and with them the order and any gap."]}, "run_times": {"this_property": ["Our DFT code, r²SCAN single point with density of states, 2 runs (80 atoms, 72 k-points, 264-point k-mesh for the density of states, spin-polarised): 92 min to 2.9 h each on 16 vCPUs.", "Of these, the runs added for the analysis of the shells (methods run: r²SCAN) used 46 vCPU-hours.", "Of these, the runs added for the analysis of the Fermi level (methods run: r²SCAN) used 24 vCPU-hours.", "A calculation may also rest on runs that weren't added for it."]}}